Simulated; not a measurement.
{"film": "amorphous InGaZnO₄ (cooled at 3 K/ps)", "defect": "one Cl in place of an O", "series": "Cl atoms in place of O in amorphous InGaZnO₄ (cooled at 3 K/ps), from site to site", "method": "Plane-wave PAW DFT in our DFT code, at the one k-point (¼, ¼, ¼) and at the film's own fixed lattice. r²SCAN found the structures, with the middle of a smooth cutoff at 330 eV in the searches and then at 540 eV. HSE06, DD-PBE0 and HISS are single points at those structures, at 510 eV. DD-PBE0 has 1/ε∞ = 0.275 of exact exchange, by the film's calculated ε∞, and HISS is a double range-separated hybrid. An even number of electrons was relaxed without spin, and then tested for a lower magnetic state in r²SCAN, but not in the hybrids. \"HSE06, relaxed\" is no single point, but has each structure converged again in HSE06. At each charge DFT relaxed starting structures about the site. Where a first round of those gave a form of the wanted sort, with an even number of electrons, a learned potential proposed more. The lowest form of that sort was taken, which needn't be the lowest in the cell. Where hops were searched, it then settled, step by step, into any lower minimum that it reaches with its charge kept, either over less than 0.2 eV or, if that minimum is no hop away, by a way no higher than its lowest hop. The film wasn't annealed about it. At +1 it's the ion Cl⁻ at the chosen O's site, or within 2.5 Å of it. At −1, r²SCAN searched for a form that traps two further electrons on metals, of which one lies within 4.2 Å of that site or of the ion. Where there is none, or the level (+1/−1) lies over the conduction edge, it's a shallow donor as far as this search shows, and any such trap is at most metastable. Its starts had the ion at or beside its site, so that form and level are for an ion that has had no time to diffuse away. Parting into a neutral vacancy and a distant ion is often lower, and is estimated apart, where both were calculated. That adds the vacancy's formation energy to that of the added ion that is its cell's lowest in r²SCAN, with no interaction or barrier. Charge 0 wasn't searched, since all three traps of one electron that we tested gave it to the band in a larger cell. A hop moves the defect by over 1.5 Å, or changes which anions are bonded to each other. It keeps its charge all the way, and in r²SCAN has a barrier back of at least 0.15 eV. Ways on which the charge leaves for a band weren't aimed at, and don't count. A move of under 2.5 Å counts only if the ion both loses a metal and gains one. Changing places with an O was hardly searched. A hop may only cross the void that it's in, and leaving that can take several times as much, so the lowest doesn't show how mobile it is. Its hops were aimed at places between the film's atoms. Most leave its own site vacant, though an O may move in. Those by way of a second vacancy, which may be far lower, weren't searched. A hop's barrier is r²SCAN's highest saddle over the start, with no zero-point energy or correction for images. Where it has several, those within 0.1 eV of that one were tested too, and some lower ones, as where its prefactor is large. Its rate adds the waiting time over any of them that lengthens the wait by a quarter or more in some method. An untested one may still be the slowest. A rate is along that one way, and counts no time in any minimum but the start. A hop's end may fall further. A single hop may be undone, so these aren't the activation energies of diffusion. Climbing-image nudged elastic bands (NEBs) ran towards the likeliest neighbouring minima. A saddle was sought at each hump, and any that converged was relaxed down both sides, until saddles, or NEBs with no hump, joined the two ends, or a few rounds had run. The lowest hops found are given, with each sort of end in turn. Rates are from harmonic transition-state theory with quantum modes and no thermal expansion, times Skodje and Truhlar's tunnelling factor for a parabolic barrier. A prefactor is one saddle's rate divided by exp(−barrier/kT), so it includes the zero-point energy, which the barrier leaves out. Every method's rate has r²SCAN's prefactor, in which any other mode within 15 cm⁻¹ of zero counts as 15. The modes are the whole cell's, at the lower cutoff. Structures and charges are r²SCAN's. A way that was still unjoined after a few rounds of NEBs was dropped, unless those put it under every joined hop, in which case more were run. In, Ga and Zn count as bonded to O, F or N within 2.65, 2.35 and 2.5 Å, and to Cl within 0.35 more. Two anions are bonded within 2.1 Å, or 2.3 with Cl. A metal's count of O leaves out an added O₂. Its bond to O is broken or made if it passes that length by 0.15 Å on both sides.", "film's_making": "The film is modelled by 8 cubic, periodic and stoichiometric cells of 168 atoms, with no surface and no hydrogen of their own. A learned potential cooled each from a melt, at 3 K/ps from 1,900 to 700 K, at no pressure. r²SCAN relaxed the cells to zero pressure, though a cube keeps a shear stress of about 1 GPa, and aged them: it put a vacancy (neutral, and +2) or a proton at each O, or a hydride beside each metal atom, relaxed, undid that and relaxed again, and kept any form that was over 0.04 eV lower with no O–O or metal–metal bond. A wider search can still find lower ones. A sputtered or ALD film isn't made so, and its structure may differ.", "known_errors": "At 14 sites of seven such defects in two compositions, r²SCAN's search was repeated with about twice the starts and paths. Two, of F and Cl in an O's place, found lower starts and hadn't ended. Of the others' 14 lowest barriers, eight stayed within 0.05 eV, and six fell, by 3 to 23%, so a lower hop is often missed. Converged again in cells four times as large, in r²SCAN at the lower cutoff, 13 barriers moved by 0.06 eV (root mean square; 4% of their mean), and one of them by about 20%. Another, which moves 26 atoms, didn't converge there. At the same structures, 94 r²SCAN barriers, none of them O₂'s, differed in VASP by 0.05 eV (root mean square; 4% of their mean), and the oxide ion's by 9%. Against the RPA at the same structures, 131 barriers of F, Cl, N₂ and the oxide ion differed by 8% in r²SCAN, 4% in HSE06, 5% in DD-PBE0 and 14% in HISS (root mean squares, over their mean of 1.3 eV). These defects' prefactors weren't tested, and nor was the harmonic approximation.", "lab_check": "We know of no measured barrier or rate that is surely this defect's, so these values are unchecked.", "cell": {"atoms": "In24 Ga24 Zn24 O96", "side_Å": 12.9, "film's_density_g/cm³": 5.88}, "site": "cell 6, site 88 (In2Zn2), an O that was chosen at random, apart from its cell's others", "charges": [{"charge": "+1", "start": {"it_is": "a chloride ion", "its_anions": [{"atom": "Cl", "its_metals_(and_how_many_O_each_has)": "Zn at 2.45 Å (3 O), In at 2.47 Å (5 O), Zn at 2.52 Å (4 O), In at 2.59 Å (4 O)", "Bader_charge_e": -0.64}]}, "search": "18 relaxations at neighbouring places, 10 NEBs and 7 saddles, some of which may be the same", "hops": [{"hop": "Cl moves to another place", "its_move_Å": 1.83, "its_metals": {"kept": "InZn", "lost": "InZn", "gained": "Zn3"}, "from_its_site_at_the_start_and_the_end_Å": [0.3, 2.0], "an_O_ends_within_1_Å_of_where_it_was": false, "saddles_on_the_way": 1, "film's_change": {"furthest_move": "Cl by 1.83 Å", "move_over_0.5_Å": "1 Cl, 7 O, 4 Zn and 2 In", "bonds_broken": "4 In–O, 1 Ga–O and 3 Zn–O", "bonds_made": "2 In–O, 1 Ga–O and 4 Zn–O"}, "saddle": {"its_unstable_mode_moves_most": "O", "its_anions": [{"atom": "Cl", "its_metals_(and_how_many_O_each_has)": "Zn at 2.51 Å (4 O), Zn at 2.52 Å (4 O), In at 2.53 Å (4 O), In at 2.99 Å (5 O)", "Bader_charge_e": -0.65}], "moving_O's_metals": "Ga at 1.78 Å (4 O), In at 2.04 Å (5 O)", "atoms_within_3.5_Å_of_the_moving_O_xyz": "O 0.00 0.00 0.00; Ga -1.77 -0.04 -0.22; In 1.64 -1.13 -0.41; Ga 1.66 2.08 -0.55; O 2.12 0.64 -1.65; O -2.37 -0.10 1.50; Cl 1.28 -0.56 2.51; O 0.59 -1.58 -2.36; O 0.06 2.89 -0.78; In -1.00 0.46 2.91; O 2.43 1.70 1.04; O -2.59 1.39 -1.12; O -2.70 -1.35 -1.20; Ga 1.11 -0.01 -3.23", "imaginary_wavenumber_cm⁻¹": 29}, "end": {"it_is": "a chloride ion", "its_anions": [{"atom": "Cl", "its_metals_(and_how_many_O_each_has)": "Zn at 2.52 Å (4 O), In at 2.61 Å (4 O), Zn at 2.69 Å (4 O), Zn at 2.82 Å (4 O), Zn at 2.84 Å (4 O)", "Bader_charge_e": -0.67}]}, "end_over_the_start_eV": {"r²SCAN": 0.66, "HSE06": 0.6, "DD-PBE0": 0.59, "HISS": 0.55, "HSE06, relaxed": 0.57}, "barrier_eV": {"r²SCAN": 1.02, "HSE06": 1.06, "DD-PBE0": 1.07, "HISS": 1.14}, "barrier's_range_across_methods": {"eV": 0.11, "percent_of_their_mean": 11}, "zero-point_change_eV": -0.05, "rates": {"100 °C": {"prefactor_THz": 190.0, "log10_of_the_rate_per_second": {"r²SCAN": 0.5, "HSE06": 0.0, "DD-PBE0": -0.1, "HISS": -1.1}, "range_in_decades": 1.5}, "250 °C": {"prefactor_THz": 170.0, "log10_of_the_rate_per_second": {"r²SCAN": 4.4, "HSE06": 4.1, "DD-PBE0": 4.0, "HISS": 3.3}, "range_in_decades": 1.1}, "400 °C": {"prefactor_THz": 170.0, "log10_of_the_rate_per_second": {"r²SCAN": 6.6, "HSE06": 6.3, "DD-PBE0": 6.2, "HISS": 5.7}, "range_in_decades": 0.9}}, "notes": ["At the saddle, relaxing in HSE06 led to another structure, with a move of 0.6 Å, so that has no value.", "Much of the cell rearranges on the way, so its barrier and prefactor may depend strongly on the cell's size."]}], "barriers_of_the_other_hops_that_were_found,_in_r²SCAN_at_the_lower_cutoff_eV": [1.17, 3.58]}], "note_on_the_runs": "A run of rough relaxations has up to four, with the time of all and the steps of the longest.", "run_times": ["rough r²SCAN relaxations of a search, in our DFT code, 5 runs (168 atoms): 527 to 2,749 s each on 4 vCPUs (AMD EPYC, Intel Xeon).", "rough r²SCAN bands, with their saddles and descents, in our DFT code, 10 runs (168 atoms): 346 to 3,070 s each on 4 vCPUs (AMD EPYC, Intel Xeon).", "r²SCAN saddle search and single point, in our DFT code (168 atoms): 355 s on 8 vCPUs (Intel Xeon).", "single points in HSE06, DD-PBE0, HISS, with the search for lower states, in our DFT code, 2 runs (168 atoms): 43 to 70 s each on one H100.", "HSE06 saddle search and single point, in our DFT code (168 atoms): 67 s on one H100.", "r²SCAN relaxation and single point, in our DFT code (168 atoms): 290 s on 8 vCPUs (Intel Xeon).", "HSE06 relaxation and single point, in our DFT code (168 atoms): 41 s on one H100.", "the whole cell's rough r²SCAN force constants, by finite differences, in our DFT code, 2 runs (168 atoms): 176 to 201 s each on one H100."]}